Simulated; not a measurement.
{"reaction": "Hf(MeCp)2(CH3)2 + B(OH)(OSiH3)2 → Hf(OB(OSiH3)2)(MeCp)(CH3)2 + MeCpH", "site": "B(OH)(OSiH3)2 stands for boron's hydroxyl. The surface is silica.", "what": "Exchange. It breaks Hf–C and H–O, and makes Hf–O and H–C.", "abbreviations": {"MeCpH": "1-methylcyclopentadiene, C6H8", "MeCp": "methylcyclopentadienyl, C6H7"}, "about": "In area-selective deposition, unwanted growth often starts at a few sites or flaws of the surface that should stay bare. This is one first reaction at such a site, of a precursor, a fragment of one, an inhibitor, a co-reactant or a by-product. The second reactant is a small molecule that stands for one site of a surface, and its other groups only cap the bonds that would go on into the solid. It's free in the gas, so it lacks the solid's stiffness, crowding and neighbouring sites, and a cap that bends round and binds can set a value or a trend. Each molecule is taken as a monomer, though some dimerise, as many of Al's do. The entropies and rates are those of two free molecules, so they don't give a chance of sticking to a surface. The reaction was listed by rule, so the same pair may react faster in another way, and its molecules may never have been made. A complex may be held by a cap, and needn't be the lowest. Formulas show which atoms were joined at the start, and no multiple bonds.", "method": {"program": "PySCF 2.15.1, in Gaussian basis sets with density fitting. Elements beyond Kr have scalar-relativistic core potentials, and lighter ones no relativity.", "search": "The learned potential OrbMol-v2 searched each molecule's shapes, conformers and spins. It sought the path from random guesses with the bonds half made, and by drawing the free molecules together, and followed each saddle down on both sides. Isomers of one complex are taken to interconvert freely.", "structures": "The lowest few forms of each molecule and the lowest path's saddles were relaxed in ωB97X-D3(BJ), in def2-TZVP with def2-SVP on C and H. So were that path's intermediates, and the reactants' complex and the deepest one where the potential binds them by over 34 kJ/mol, in one whole spin. That functional also gave the harmonic vibrations (by finite differences), the dipoles, the Mayer bond orders and the Hirshfeld charges, whose free atoms are spherical, spin-restricted Hartree–Fock ones.", "energies": "Single points on those structures in def2-TZVPD, with no counterpoise correction. ωB97M-V is the main method, and each molecule has the spin that is lowest in it. Open shells are unrestricted, and so is a singlet saddle, pair's complex or molecule with a partly filled d shell, where ωB97X-D3(BJ) finds that lower. Those states were tested for stability only in that functional, from which the others start. The d⁰ molecules of Cr, Ru and Os were tested too, unless a doubt says otherwise, but are taken as open shells only where all four functionals prefer that by 8 kJ/mol or more, since exact exchange favours it. Other singlet molecules are restricted and untested. r²SCAN has no exact exchange, and usually puts barriers too low. Spin–orbit coupling is left out, but for the levels of free O, OH and halogen atoms, which are from separate first-order PBE0 runs in our DFT code.", "thermal_terms": "Ideal gases at 1 bar, of rigid rotors with unscaled harmonic vibrations, each in one conformer. The entropy of modes under about 100 cm⁻¹ is damped by Grimme's formula. All the methods share these terms.", "rates": "Transition-state theory from the free reactants over each saddle, with Eckart's tunnelling. That is in series with their meeting, as hard spheres 5 Å across, and with the products' parting, by detailed balance with such a meeting (or for a single product, with its falling apart at kT/h). They're forward rates, in the limit of high pressure, with any complex in a steady state. An error of 10 kJ/mol changes one eightfold at 300 °C. The shared entropies' error can be tenfold too, and isn't in the spread."}, "known_errors": ["Against measurements on small molecules, ωB97M-V missed three of our five marks. Its reaction enthalpies are off by 7 kJ/mol on average (8%) in 27 cases with no transition metal, which passed, and by 20 (24%) in 14 with one, which missed. Its 16 rates of abstraction are off threefold on average, which passed. Its 12 other rates are off twentyfold, and their changes between like cases by 106%, which missed. The worst are its only two of transition metals: Ti(NMe2)4 with NH3 is ten million times too slow, for no known reason, and Fe(CO)4 with H2, which changes spin, 20,000 times too fast. Its 20 activation energies are off by 7 kJ/mol (42%), which missed. In that order CCSD(T), which lacks that Ti case, is off by 6%, 16%, elevenfold, eightfold and 21%. Four more cases have no calculated rate. Nearly all the rates are of silanes and germanes, and none is of Mo, W, Ru, Rh or Ir, nor of an exchange between centres, a silylation, an addition to an oxo or a transfer of O.", "In 47 random cases with a rate, most of them small, a separate search from other random starts gave one over ten times higher in 1 (2%), by 300,000 times, and over ten times lower in 2.", "DFT refines only the potential's lowest saddle for a stage, unless that fails. ", "No site's model was checked against a measurement on a surface. So a small difference between two sites may be chance."], "molecules": {"Hf(MeCp)2(CH3)2": {"spin": "singlet", "reacting_bonds": ["Hf–C 2.49 Å, order 0.36; summed over that group's 5 donor atoms, 1.62"], "charges_e": ["Hf +0.53"], "dipole_D": 1.94, "symmetry_number": 2}, "B(OH)(OSiH3)2": {"spin": "singlet", "reacting_bonds": ["H–O 0.96 Å, order 0.91"], "dipole_D": 0.68, "symmetry_number": 1}, "Hf(OB(OSiH3)2)(MeCp)(CH3)2": {"spin": "singlet", "reacting_bonds": ["Hf–O 1.96 Å, order 0.90"], "charges_e": ["Hf +0.68"], "dipole_D": 2.42, "symmetry_number": 1}, "MeCpH": {"spin": "singlet", "reacting_bonds": ["H–C 1.11 Å, order 0.92"], "dipole_D": 0.74, "symmetry_number": 1}}, "reaction_enthalpy_at_298_K_kJ_mol": {"ωB97M-V": 3.8, "PW6B95-D3(BJ)": 7.4, "PBE0-D3(BJ)": 3.7, "r²SCAN-D4": -3.0, "range": "10.4 kJ/mol, of values near zero", "signs": "differ"}, "of_which_zero_point_kJ_mol": -9.8, "reaction_entropy_at_298_K_J_mol_K": 21.8, "ωB97M-V_reaction_free_energy_at_1_bar_kJ_mol": {"100 °C": -3.6, "200 °C": -4.7, "300 °C": -5.5, "400 °C": -6.2}, "paths": [{"whole_spin": "singlet", "tries": 248, "path": "The lowest found. A lower one may exist.", "stages": [{"saddle_between": "the reactants' complex and the products' complex, by descents on the potential, whose saddle is like this one", "imaginary_mode_cm-1": "1210i", "enthalpy_over_the_free_reactants_at_298_K_kJ_mol": {"ωB97M-V": 79.7, "PW6B95-D3(BJ)": 85.7, "PBE0-D3(BJ)": 72.0, "r²SCAN-D4": 61.1, "range": "24.6 kJ/mol, 33% of their mean size", "signs": "agree"}, "of_which_zero_point_kJ_mol": -13.9, "entropy_at_298_K_J_mol_K": -187.1, "parting": ["Hf–C 2.63 Å, order 0.36; summed over that group's 5 donor atoms, 0.69", "H–O 1.25 Å, order 0.30"], "forming": ["Hf–O 2.18 Å, order 0.43", "H–C 1.37 Å, order 0.54"], "charge_on_the_first_reactants_atoms_e": 0.08, "structure_Å": "Hf 0.00 0.00 0.00; C -0.58 -2.18 -0.22; H -1.40 -2.41 -0.93; H 0.30 -2.76 -0.54; H -0.88 -2.60 0.76; C 1.70 -0.70 1.27; H 2.44 -1.11 0.55; H 2.20 0.09 1.85; H 1.42 -1.52 1.94; C -1.20 -0.91 3.21; H -1.30 -1.94 2.83; H -0.22 -0.81 3.68; H -1.97 -0.76 3.99; C -1.38 0.10 2.11; C -0.69 1.33 1.99; H 0.11 1.68 2.65; C -1.17 2.02 0.85; H -0.82 2.99 0.49; C -2.17 1.21 0.25; H -2.73 1.45 -0.65; C -2.29 0.02 1.02; H -2.96 -0.81 0.82; C 2.88 -0.36 -3.63; H 3.59 0.02 -2.87; H 2.99 -1.46 -3.66; H 3.19 0.04 -4.60; C 1.47 0.02 -3.29; C 0.49 -0.80 -2.76; H 0.59 -1.87 -2.59; C -0.70 -0.01 -2.53; H -1.68 -0.40 -2.23; C -0.45 1.30 -2.95; H -1.15 2.13 -2.91; C 0.93 1.37 -3.34; H 1.37 2.19 -3.92; O 1.41 1.47 -0.78; H 1.30 1.54 -2.03; B 2.16 2.44 -0.18; O 2.08 2.63 1.17; Si 2.95 3.71 2.07; H 2.52 3.52 3.48; H 4.41 3.45 1.95; H 2.66 5.10 1.64; O 3.01 3.26 -0.88; Si 3.55 3.67 -2.38; H 2.49 4.38 -3.14; H 4.71 4.58 -2.18; H 3.99 2.47 -3.13"}]}], "rates": {"°C": [100, 200, 300, 400], "log10_rate_constant_cm3_per_molecule_and_s": {"ωB97M-V": [-27.0, -24.8, -23.4, -22.3], "PW6B95-D3(BJ)": [-27.9, -25.5, -23.9, -22.8], "PBE0-D3(BJ)": [-26.0, -24.0, -22.7, -21.7], "r²SCAN-D4": [-24.5, -22.8, -21.7, -20.9], "range": [3.4, 2.7, 2.2, 1.9]}, "ωB97M-V_log10_chance_per_collision": [-17.4, -15.3, -13.8, -12.8], "ωB97M-V_limited_at_300_°C_by": "a saddle", "ωB97M-V_tunnelling_factor_at_the_highest_saddle": [2.9, 1.9, 1.5, 1.4]}, "doubts": ["Some of these results are doubtful; see the notes after them."], "notes_on_the_results": {"doubts": ["On the potential the singlet saddle's descent towards the reactants stops in a strained form, about 66 kJ/mol over them. The way between the two wasn't sought, so the barrier may be higher."]}, "run_times": ["search over shapes, conformers and spins, with the learned potential OrbMol-v2, 2 runs (34 to 35 atoms): 209 to 327 s each on 16 vCPUs (AMD EPYC).", "ωB97X-D3(BJ) relaxations and vibrations, and single points in four functionals, in PySCF (35 atoms): 4,568 s on 16 vCPUs (AMD EPYC).", "search over shapes, conformers and spins, with the learned potential OrbMol-v2, 2 runs (13 to 14 atoms): 27 to 47 s each on 4 vCPUs (AMD EPYC).", "ωB97X-D3(BJ) relaxations and vibrations, and single points in four functionals, in PySCF (13 atoms): 347 s on 8 vCPUs (AMD EPYC).", "ωB97X-D3(BJ) relaxations and vibrations, and single points in four functionals, in PySCF (34 atoms): 3,277 s on 32 vCPUs (AMD EPYC).", "ωB97X-D3(BJ) relaxations and vibrations, and single points in four functionals, in PySCF (14 atoms): 354 s on 4 vCPUs (AMD EPYC).", "search for a reaction's path, with the learned potential OrbMol-v2 (48 atoms): 5,288 s on 16 vCPUs (AMD EPYC).", "ωB97X-D3(BJ) saddle search and vibrations, and single points in four functionals, in PySCF (48 atoms): 20,703 s on 32 vCPUs (AMD EPYC).", "search for a reaction's path, with the learned potential OrbMol-v2 (48 atoms): 5,087 s on 32 vCPUs (AMD EPYC)."]}